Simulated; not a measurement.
{"material": "R-3m PdCoO₂(0001) on P6₃mc BeO(11-20)", "family": "metals on semiconductors and insulators", "design": {"substrate": "BeO", "film": "PdCoO2", "fit": 1}, "method": "One abrupt interface between two stoichiometric slabs in vacuum, at 0 K, with the film strained to the substrate. Indices are on the axes of each space group's standard setting. Each crystal was relaxed beforehand in r²SCAN+rVV10 in VASP. The learned potential PET-MAD ranked its faces and endings, and with D3 chose the arrangement, and but for magnetic metals and some other magnets set the film's thinning and inner displacements and each slab's far face, which DFT holds as they are. r²SCAN+rVV10 in our DFT code (PAW, 480 eV, dipole correction) relaxed up to 6 Å on each side of the interface, and the same atoms of each slab alone, for up to three pairs of endings. The values are those of the pair with the highest work of separation less the cost of its two cuts, which is the potential's less what the bare slabs gain in DFT. Band edges are those of the unstrained bulk crystals in HSE06, plus any spin–orbit shift from r²SCAN in VASP, lined up by the atoms' potentials in each slab's middle, and followed to the interface along any field there.", "check_against_measurements": {"summary": "The barriers were compared with published measurements on 249 pairs, whatever face was measured and with a pair's two barriers related by its measured gap, and were 0.45 eV off for electrons and 0.53 for holes (root mean square), with the largest misses on wide gaps. Their differences between two substrates under one metal beat predicting none, though for electrons only narrowly without the gaps of over 5 eV, but those between two metals on one substrate didn't: they were 0.44 eV off against 0.38, though 70% of those measured at 0.2 eV or more had the right sign. The works were compared with those of 62 pairs, mostly from liquid drops on ceramics or glass and then raised by 28% (the median by which the solid metals' calculated surface energies exceed their liquids' measured surface tensions), and were 0.76 J/m² too high on average, most of all on nitrides, SiC and diamond, and their differences were worse than predicting none (1.04 against 0.54 J/m²). The dipole is unchecked. Where two metals' barriers were calculated to differ by 0.65 eV or more, the measured difference was typically a third of that, so a ranking of metals is the calculation's, and may not hold in real contacts. The 25 electron barriers that were calculated at 0.6 eV or less, with 1.5 eV or more for holes, were 0.5 eV too low on average. About a fifth of the library was added after this comparison: most of its magnets, ordered alloys and semimetals, every crystal of over 24 atoms, and those with Pr, Nd or a noble gas. Eleven electron barriers with those metals, seven of them Cr's, were then 0.77 eV off, or 0.43 without Cr on BN, which was 2.2 eV too low. Three more were stopped unfinished.", "properties": {"electron barrier": {"bar": "missed, with an error in a change of substrate of 0.63 eV, against a bar of 0.40 and 1.31 for predicting no change", "least_change_taken_as_resolved": "0.65 eV"}, "hole barrier": {"bar": "missed, with an error in a change of substrate of 0.80 eV, against a bar of 0.40 and 1.71 for predicting no change", "least_change_taken_as_resolved": "0.8 eV"}}, "failed": {"a barrier's change between two metals on one substrate": "an error of 0.44 eV, against a bar of 0.40 and 0.38 for predicting no change", "work of separation": "an error in a change of 1.04 J/m², against a bar of 0.45 and 0.54 for predicting no change"}}, "known_limit": "Against measurements of liquid metals on crystals with a gap, this method's works of separation did worse than predicting no change. They are those of ideal, clean faces, and can be many times the measured ones, above all on diamond, SiC and nitrides.", "warnings": ["Nothing tests how far the two crystals would react in time, or whether this interface could be grown. Other faces, endings or oxygen contents can give very different values."], "substrate": {"formula": "BeO", "space_group": "P6_3mc", "lattice_lengths_A": [2.689, 2.689, 4.366], "face": "(11-20)", "cells_in_the_ending": 1, "outer_planes_before_relaxing": "Be₂O₂, Be₂O₂ at 1.3 Å, Be₂O₂ at 2.7 Å", "on_the_relaxed_bare_face": "each element's outermost atom lies at a depth of 0.0 Å for O and 0.2 Å for Be", "hse06_gap_eV": 9.59, "r2scan_rvv10_gap_without_spin_orbit_coupling_eV": 8.51, "spin_orbit_coupling_included": false, "bare_ionisation_energy_eV": 8.56, "bare_electron_affinity_eV": -1.03}, "film": {"formula": "PdCoO2", "space_group": "R-3m", "lattice_lengths_A": [2.817, 2.817, 17.74], "face": "(0001)", "cells_in_the_ending": 1, "outer_planes_before_relaxing": "Pd, O at 2.0 Å, Co at 3.0 Å", "on_the_relaxed_bare_face": "each element's outermost atom lies at a depth of 0.0 Å for Pd, 2.0 Å for O and 3.0 Å for Co", "note": "The lattice lengths are the unstrained crystal's, and the bare levels the strained film's.", "bare_work_function_eV": 4.54}, "fit": "6 cells of PdCoO₂(0001) on 2 of BeO(11-20), with [10-10] along [1-100], in 40.7 Å² and 144 atoms; the film is strained by +3.3% and −4.6% in the plane and +0.5% along its normal", "values": {"electron_barrier_eV": 5.13, "hole_barrier_eV": 4.46, "work_of_separation_J_per_m2": 1.68, "shortest_distance_across_A": 2.11, "interface_dipole_eV": 0.44}, "standard_errors": {}, "definitions": {"electron_barrier_eV": "The substrate's conduction edge less the Fermi level.", "hole_barrier_eV": "The Fermi level less the substrate's valence edge.", "work_of_separation_J_per_m2": "The energy to part the interface into two relaxed slabs, with the film still strained.", "shortest_distance_across_A": "The shortest distance between an atom of the substrate and one of the film.", "interface_dipole_eV": "How far joining raises the film's levels against the substrate's, from where a common vacuum level puts them."}, "search": ["the learned potential PET-MAD, with D3's dispersion, relaxed 32 placings of 2 pairs of endings, and has a work of separation of 1.78 J/m² for this one", "BeO ends, before relaxing and in one cell of its face, in Be₂O₂, Be₂O₂ at 1.3 Å, Be₂O₂ at 2.7 Å", "PdCoO₂ ends, before relaxing and in one cell of its face, in Pd, O at 2.0 Å, Co at 3.0 Å"], "other_endings": ["in the same DFT with PdCoO₂ ending in O, Co at 1.0 Å, O at 1.9 Å, which ranks 1.25 J/m² behind: electron barrier 8.10 eV, hole barrier 1.49 eV, dipole +0.83 eV and work of separation 0.47 J/m², with a bare work function of 7.90 eV for PdCoO₂ and O–Be nearest across (its joined cell's furthest atom, of Be, moved 0.28 Å)"], "bonding": "shortest distance across 2.11 Å (Pd–O, the film's atom first); contacts within 1.17 times their covalent radii and 0.7 Å of both atoms' shortest: Pd–O 9.8 per nm² at 2.11–2.25 Å, Pd–Be 9.8 per nm² at 2.16–2.62 Å", "structure": {"cell_A": [[0.0, 4.657, 0.0], [-8.732, 0.0, 0.0], [0.0, 0.0, 40.32]], "symbols": "Be Be O O Be Be O O Be Be O O Be Be O O Be Be O O Be Be O O Be Be O O Be Be O O Be Be O O Be Be O O Be Be O O Be Be O O Be Be O O Be Be O O Be Be O O Be Be O O Be Be O O Be Be O O Be Be O O Be Be O O Be Be O O Be Be O O Be Be O O Be Be O O O Co O Pd O Co O Pd O Co O Pd O Co O Pd O Co O Pd O Co O Pd O Co O Pd O Co O Pd O Co O Pd O Co O Pd O Co O Pd O Co O Pd", "substrate_atoms": 96, "positions_from_the_learned_potential_A": [[-0.11, 0.61, 7.06], [-2.29, 4.05, 7.06], [-1.61, 0.76, 6.88], [-3.79, 3.9, 6.88], [-8.73, 3.09, 8.14], [-2.18, 1.57, 8.14], [-1.65, 3.11, 8.17], [-3.83, 1.55, 8.17], [-0.0, 0.77, 9.55], [-2.19, 3.89, 9.55], [-1.65, 0.78, 9.53], [-3.83, 3.88, 9.53], [-0.0, 3.1, 10.87], [-2.18, 1.55, 10.87], [-1.65, 3.1, 10.87], [-3.83, 1.55, 10.87], [-0.0, 0.78, 12.21], [-2.18, 3.88, 12.21], [-1.65, 0.78, 12.21], [-3.83, 3.88, 12.21], [-0.0, 3.1, 13.56], [-2.18, 1.55, 13.56], [-1.65, 3.1, 13.56], [-3.83, 1.55, 13.56], [-0.0, 0.78, 14.9], [-2.18, 3.88, 14.9], [-1.65, 0.78, 14.9], [-3.83, 3.88, 14.9], [-0.0, 3.1, 16.25], [-2.18, 1.55, 16.25], [-1.65, 3.1, 16.25], [-3.83, 1.55, 16.25], [-0.0, 0.77, 17.57], [-2.19, 3.88, 17.57], [-1.65, 0.78, 17.6], [-3.83, 3.88, 17.6], [-0.01, 3.09, 18.89], [-2.19, 1.56, 18.91], [-1.65, 3.11, 18.94], [-3.83, 1.55, 18.92], [-0.01, 0.74, 20.27], [-2.18, 3.91, 20.29], [-1.65, 0.78, 20.3], [-3.82, 3.89, 20.29], [-0.02, 2.96, 21.42], [-2.27, 1.64, 21.51], [-1.56, 3.08, 21.57], [-3.87, 1.58, 21.56], [-4.47, 0.61, 7.06], [-6.66, 4.05, 7.06], [-5.98, 0.76, 6.88], [-8.16, 3.9, 6.88], [-4.36, 3.09, 8.14], [-6.55, 1.57, 8.14], [-6.01, 3.11, 8.17], [-8.19, 1.55, 8.17], [-4.37, 0.77, 9.55], [-6.55, 3.89, 9.55], [-6.02, 0.78, 9.53], [-8.2, 3.88, 9.53], [-4.37, 3.1, 10.87], [-6.55, 1.55, 10.87], [-6.02, 3.1, 10.87], [-8.2, 1.55, 10.87], [-4.37, 0.78, 12.21], [-6.55, 3.88, 12.21], [-6.02, 0.78, 12.21], [-8.2, 3.88, 12.21], [-4.37, 3.1, 13.56], [-6.55, 1.55, 13.56], [-6.02, 3.1, 13.56], [-8.2, 1.55, 13.56], [-4.37, 0.78, 14.9], [-6.55, 3.88, 14.9], [-6.02, 0.78, 14.9], [-8.2, 3.88, 14.9], [-4.37, 3.1, 16.25], [-6.55, 1.55, 16.25], [-6.02, 3.1, 16.25], [-8.2, 1.55, 16.25], [-4.37, 0.78, 17.57], [-6.55, 3.88, 17.57], [-6.01, 0.77, 17.59], [-8.19, 3.88, 17.59], [-4.37, 3.1, 18.9], [-6.56, 1.56, 18.89], [-6.01, 3.11, 18.93], [-8.2, 1.55, 18.93], [-4.37, 0.76, 20.25], [-6.56, 3.91, 20.24], [-6.0, 0.77, 20.26], [-8.18, 3.88, 20.26], [-4.44, 3.05, 21.49], [-6.57, 1.64, 21.45], [-6.02, 3.11, 21.55], [-8.12, 1.53, 21.55], [-4.99, 2.8, 33.44], [-3.54, 3.55, 32.56], [-2.08, 4.29, 31.56], [-2.08, 4.3, 29.6], [-2.07, 4.32, 27.63], [-4.99, 2.71, 26.62], [-3.52, 3.46, 25.74], [-3.48, 3.49, 23.65], [-7.9, 2.8, 33.44], [-6.45, 3.55, 32.56], [-4.99, 4.29, 31.56], [-4.99, 4.3, 29.6], [-5.01, 4.3, 27.6], [-7.89, 2.71, 26.6], [-6.44, 3.46, 25.62], [-6.34, 3.45, 23.61], [-6.45, 0.47, 33.44], [-4.99, 1.22, 32.56], [-3.54, 1.96, 31.56], [-3.53, 1.97, 29.6], [-3.55, 1.99, 27.62], [-6.44, 0.38, 26.6], [-4.98, 1.12, 25.64], [-4.77, 1.16, 23.58], [-2.08, 2.8, 33.44], [-0.63, 3.55, 32.56], [-7.9, 4.29, 31.56], [-7.9, 4.3, 29.6], [-7.88, 4.3, 27.58], [-2.08, 2.72, 26.67], [-0.63, 3.46, 25.66], [-0.8, 3.44, 23.63], [-0.63, 0.47, 33.44], [-7.9, 1.22, 32.56], [-6.45, 1.96, 31.56], [-6.45, 1.97, 29.6], [-6.45, 1.97, 27.58], [-0.62, 0.39, 26.65], [-7.91, 1.11, 25.63], [-7.97, 1.16, 23.62], [-3.54, 0.47, 33.44], [-2.08, 1.22, 32.56], [-0.63, 1.96, 31.56], [-0.62, 1.97, 29.6], [-0.59, 1.98, 27.6], [-3.54, 0.39, 26.66], [-2.08, 1.13, 25.78], [-2.04, 1.08, 23.68]], "relaxed_positions_A": [[-0.11, 0.61, 7.06], [-2.29, 4.05, 7.06], [-1.61, 0.76, 6.88], [-3.79, 3.9, 6.88], [-8.73, 3.09, 8.14], [-2.18, 1.57, 8.14], [-1.65, 3.11, 8.17], [-3.83, 1.55, 8.17], [-0.0, 0.77, 9.55], [-2.19, 3.89, 9.55], [-1.65, 0.78, 9.53], [-3.83, 3.88, 9.53], [-0.0, 3.1, 10.87], [-2.18, 1.55, 10.87], [-1.65, 3.1, 10.87], [-3.83, 1.55, 10.87], [-0.0, 0.78, 12.21], [-2.18, 3.88, 12.21], [-1.65, 0.78, 12.21], [-3.83, 3.88, 12.21], [-0.0, 3.1, 13.56], [-2.18, 1.55, 13.56], [-1.65, 3.1, 13.56], [-3.83, 1.55, 13.56], [-0.0, 0.78, 14.9], [-2.18, 3.88, 14.9], [-1.65, 0.78, 14.9], [-3.83, 3.88, 14.9], [-0.0, 3.1, 16.25], [-2.18, 1.55, 16.25], [-1.65, 3.1, 16.25], [-3.83, 1.55, 16.25], [-0.0, 0.77, 17.59], [-2.18, 3.88, 17.6], [-1.65, 0.78, 17.59], [-3.83, 3.88, 17.59], [-0.01, 3.1, 18.91], [-2.18, 1.56, 18.94], [-1.65, 3.11, 18.94], [-3.83, 1.55, 18.93], [-0.01, 0.74, 20.3], [-2.18, 3.91, 20.33], [-1.65, 0.78, 20.3], [-3.82, 3.89, 20.29], [-0.01, 2.97, 21.45], [-2.27, 1.61, 21.59], [-1.55, 3.07, 21.57], [-3.89, 1.58, 21.56], [-4.47, 0.61, 7.06], [-6.66, 4.05, 7.06], [-5.98, 0.76, 6.88], [-8.16, 3.9, 6.88], [-4.36, 3.09, 8.14], [-6.55, 1.57, 8.14], [-6.01, 3.11, 8.17], [-8.19, 1.55, 8.17], [-4.37, 0.77, 9.55], [-6.55, 3.89, 9.55], [-6.02, 0.78, 9.53], [-8.2, 3.88, 9.53], [-4.37, 3.1, 10.87], [-6.55, 1.55, 10.87], [-6.02, 3.1, 10.87], [-8.2, 1.55, 10.87], [-4.37, 0.78, 12.21], [-6.55, 3.88, 12.21], [-6.02, 0.78, 12.21], [-8.2, 3.88, 12.21], [-4.37, 3.1, 13.56], [-6.55, 1.55, 13.56], [-6.02, 3.1, 13.56], [-8.2, 1.55, 13.56], [-4.37, 0.78, 14.9], [-6.55, 3.88, 14.9], [-6.02, 0.78, 14.9], [-8.2, 3.88, 14.9], [-4.37, 3.1, 16.25], [-6.55, 1.55, 16.25], [-6.02, 3.1, 16.25], [-8.2, 1.55, 16.25], [-4.36, 0.78, 17.59], [-6.55, 3.88, 17.59], [-6.02, 0.78, 17.59], [-8.2, 3.88, 17.59], [-4.36, 3.1, 18.93], [-6.55, 1.56, 18.92], [-6.01, 3.11, 18.93], [-8.21, 1.55, 18.94], [-4.37, 0.76, 20.28], [-6.55, 3.91, 20.27], [-6.01, 0.78, 20.27], [-8.19, 3.88, 20.27], [-4.42, 3.08, 21.56], [-6.55, 1.64, 21.5], [-6.01, 3.12, 21.56], [-8.11, 1.54, 21.56], [-5.0, 2.79, 33.48], [-3.55, 3.54, 32.6], [-2.09, 4.27, 31.6], [-2.09, 4.28, 29.63], [-2.08, 4.31, 27.66], [-5.0, 2.71, 26.65], [-3.53, 3.45, 25.77], [-3.55, 3.53, 23.63], [-7.91, 2.79, 33.48], [-6.46, 3.54, 32.6], [-5.0, 4.27, 31.6], [-5.0, 4.28, 29.63], [-5.03, 4.29, 27.63], [-7.91, 2.7, 26.62], [-6.45, 3.45, 25.63], [-6.36, 3.47, 23.62], [-6.46, 0.46, 33.48], [-5.0, 1.21, 32.6], [-3.55, 1.95, 31.6], [-3.55, 1.96, 29.63], [-3.57, 1.98, 27.65], [-6.46, 0.37, 26.62], [-4.99, 1.11, 25.64], [-4.76, 1.19, 23.59], [-2.09, 2.79, 33.48], [-0.64, 3.54, 32.6], [-7.91, 4.27, 31.6], [-7.91, 4.28, 29.63], [-7.89, 4.28, 27.61], [-2.09, 2.71, 26.71], [-0.65, 3.45, 25.67], [-0.86, 3.43, 23.64], [-0.64, 0.46, 33.48], [-7.92, 1.21, 32.6], [-6.46, 1.95, 31.6], [-6.46, 1.96, 29.63], [-6.47, 1.96, 27.6], [-0.64, 0.38, 26.67], [-7.93, 1.1, 25.64], [-7.99, 1.17, 23.64], [-3.55, 0.46, 33.48], [-2.09, 1.21, 32.6], [-0.64, 1.95, 31.6], [-0.64, 1.96, 29.63], [-0.6, 1.97, 27.64], [-3.55, 0.38, 26.7], [-2.1, 1.12, 25.8], [-2.06, 1.09, 23.67]], "largest_force_eV_per_A": 0.02}, "run_times": ["structure search with the learned potential PET-MAD and D3 (144 atoms): 459 s on 16 vCPUs (AMD EPYC).", "r²SCAN+rVV10 potentials and edges of a bulk crystal in our DFT code (4 atoms): 3 s on 16 vCPUs (AMD EPYC).", "HSE06 band edges of a bulk crystal in our DFT code (4 atoms): 4 s on 16 vCPUs (AMD EPYC).", "r²SCAN+rVV10 relaxation of a slab in our DFT code, 5 runs (48 to 144 atoms): 53 to 314 s each on 16 vCPUs (AMD EPYC, Intel Xeon).", "r²SCAN+rVV10 single point of a slab in our DFT code, 5 runs (48 to 144 atoms): 63 to 250 s each on 16 vCPUs (Intel Xeon)."]}